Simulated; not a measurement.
{"series": "Wet etching by water, helped by H₂SO₄, with 3 further water molecules: Si(OH)₃ bound to another Si through O", "what_changes": "the group that leaves", "about": "These values are gathered from the members' own records, and the series may have further members that aren't given here. A pair of members is compared in the methods that have both. The methods disagree on it if two put it in opposite orders, each by more than any stated margin, and it's otherwise too close to tell if one is within that margin. Signs are counted likewise. A percentage is null where the mean size is within the margin. Agreement between methods doesn't show that they're right.", "quantities": [{"quantity": "the free-energy barrier at 25 °C, in kJ/mol, as the largest rise from the separate reactants, their complex or an intermediate", "methods_and_checks": ["Each cluster is a free molecule, whose name gives the bond that breaks after a dash, or as atoms 1 and 2 of its SMILES, and one step's rate isn't a film's etch rate. The functionals' values are def2-TZVPD single points by PySCF 2.15.1, in SMD water unless another continuum is named, on B3LYP-D4's structures, which a learned potential proposed, and with B3LYP-D4's vibrations. Any CCSD(T) is Psi4 1.11's DLPNO, with MP2's correction to the basis limit and ωB97M-V's solvation. The separate reactants are the cluster alone, and the etchant with its waters, each at 1 mol/L but for water, which is pure. Every method's barrier is along the path whose top is the lowest found by ωB97M-V, though it may start from a minimum beside that path, and every method's highest free energy is on that same path, which needn't be the lowest by the other methods. These calculations missed their check against measurements. ωB97M-V's barriers are 13 kJ/mol (17%) off on average for molecules in water, and order 49 of 53 clearly different pairs rightly, but its differences are about as far off as the measured ones are large. Against films' etch rates it's 27 kJ/mol (30%) off for Si, Ge and their compounds, and 44 (54%) too low for metals' oxides. It orders only 24 of 35 clear pairs of films rightly, and wrongly makes nitride faster than silica in dilute HF, and Ge slower than Si in H₂O₂.", "Water's own path also runs in such a bath, so a barrier above water's doesn't mean that this etchant slows the step.", "The etchant's parts start together, and the cost of bringing them together from a dilute bath is left out."], "members": [{"member": "Si(OH)₃–OSiH₃", "note": "Associative. Its zero leaves out the coming together of HSO₄⁻ and H₃O⁺ from a dilute bath, whose free energy is +13 kJ/mol by ωB97M-V at 1 mol/L, from three waters round each.", "ωB97M-V": 72.7, "PBE0-D3(BJ)": 75.0, "r²SCAN-D4": 70.0, "LC-ωPBE-D3(BJ)": 74.8, "ωB97M-V in C-PCM": 69.6}, {"member": "Si(OH)₃–OSi(OH)₃", "note": "Associative. Its zero leaves out the coming together of HSO₄⁻ and H₃O⁺ from a dilute bath, whose free energy is +13 kJ/mol by ωB97M-V at 1 mol/L, from three waters round each.", "ωB97M-V": 70.8, "PBE0-D3(BJ)": 76.3, "r²SCAN-D4": 71.6, "LC-ωPBE-D3(BJ)": 74.4, "ωB97M-V in C-PCM": 64.9}], "agreement": {"margin": 4.0, "all methods": {"on_each_member's_sign": {"agree": 2, "disagree": 0}, "on_each_pair's_order": {"agree": 0, "disagree": 0, "too_close_to_tell": 1}}, "PBE0-D3(BJ) against ωB97M-V": {"on_each_member's_sign": {"agree": 2, "disagree": 0}, "on_each_pair's_order": {"agree": 0, "disagree": 0, "too_close_to_tell": 1}, "mean_difference": 3.9, "mean_absolute_difference_as_percent_of_the_mean_size": 5.4, "mean_absolute_difference_in_changes_between_members_as_percent_of_their_mean_size": null}, "r²SCAN-D4 against ωB97M-V": {"on_each_member's_sign": {"agree": 2, "disagree": 0}, "on_each_pair's_order": {"agree": 0, "disagree": 0, "too_close_to_tell": 1}, "mean_difference": -0.95, "mean_absolute_difference_as_percent_of_the_mean_size": 2.4, "mean_absolute_difference_in_changes_between_members_as_percent_of_their_mean_size": null}, "LC-ωPBE-D3(BJ) against ωB97M-V": {"on_each_member's_sign": {"agree": 2, "disagree": 0}, "on_each_pair's_order": {"agree": 0, "disagree": 0, "too_close_to_tell": 1}, "mean_difference": 2.85, "mean_absolute_difference_as_percent_of_the_mean_size": 4.0, "mean_absolute_difference_in_changes_between_members_as_percent_of_their_mean_size": null}, "ωB97M-V in C-PCM against ωB97M-V": {"on_each_member's_sign": {"agree": 2, "disagree": 0}, "on_each_pair's_order": {"agree": 0, "disagree": 0, "too_close_to_tell": 1}, "mean_difference": -4.5, "mean_absolute_difference_as_percent_of_the_mean_size": 6.3, "mean_absolute_difference_in_changes_between_members_as_percent_of_their_mean_size": null}}}, {"quantity": "the path's highest free energy above the separate reactants at 25 °C, in kJ/mol", "methods_and_checks": ["Each cluster is a free molecule, whose name gives the bond that breaks after a dash, or as atoms 1 and 2 of its SMILES, and one step's rate isn't a film's etch rate. The functionals' values are def2-TZVPD single points by PySCF 2.15.1, in SMD water unless another continuum is named, on B3LYP-D4's structures, which a learned potential proposed, and with B3LYP-D4's vibrations. Any CCSD(T) is Psi4 1.11's DLPNO, with MP2's correction to the basis limit and ωB97M-V's solvation. The separate reactants are the cluster alone, and the etchant with its waters, each at 1 mol/L but for water, which is pure. Every method's barrier is along the path whose top is the lowest found by ωB97M-V, though it may start from a minimum beside that path, and every method's highest free energy is on that same path, which needn't be the lowest by the other methods. These calculations missed their check against measurements. ωB97M-V's barriers are 13 kJ/mol (17%) off on average for molecules in water, and order 49 of 53 clearly different pairs rightly, but its differences are about as far off as the measured ones are large. Against films' etch rates it's 27 kJ/mol (30%) off for Si, Ge and their compounds, and 44 (54%) too low for metals' oxides. It orders only 24 of 35 clear pairs of films rightly, and wrongly makes nitride faster than silica in dilute HF, and Ge slower than Si in H₂O₂.", "Water's own path also runs in such a bath, so a barrier above water's doesn't mean that this etchant slows the step.", "The etchant's parts start together, and the cost of bringing them together from a dilute bath is left out."], "members": [{"member": "Si(OH)₃–OSiH₃", "ωB97M-V": 72.7, "PBE0-D3(BJ)": 75.0, "r²SCAN-D4": 70.0, "LC-ωPBE-D3(BJ)": 74.8, "ωB97M-V in C-PCM": 69.6}, {"member": "Si(OH)₃–OSi(OH)₃", "ωB97M-V": 70.8, "PBE0-D3(BJ)": 73.2, "r²SCAN-D4": 68.2, "LC-ωPBE-D3(BJ)": 74.4, "ωB97M-V in C-PCM": 64.9}], "agreement": {"margin": 4.0, "all methods": {"on_each_member's_sign": {"agree": 2, "disagree": 0}, "on_each_pair's_order": {"agree": 0, "disagree": 0, "too_close_to_tell": 1}}, "PBE0-D3(BJ) against ωB97M-V": {"on_each_member's_sign": {"agree": 2, "disagree": 0}, "on_each_pair's_order": {"agree": 0, "disagree": 0, "too_close_to_tell": 1}, "mean_difference": 2.35, "mean_absolute_difference_as_percent_of_the_mean_size": 3.3, "mean_absolute_difference_in_changes_between_members_as_percent_of_their_mean_size": null}, "r²SCAN-D4 against ωB97M-V": {"on_each_member's_sign": {"agree": 2, "disagree": 0}, "on_each_pair's_order": {"agree": 0, "disagree": 0, "too_close_to_tell": 1}, "mean_difference": -2.65, "mean_absolute_difference_as_percent_of_the_mean_size": 3.7, "mean_absolute_difference_in_changes_between_members_as_percent_of_their_mean_size": null}, "LC-ωPBE-D3(BJ) against ωB97M-V": {"on_each_member's_sign": {"agree": 2, "disagree": 0}, "on_each_pair's_order": {"agree": 0, "disagree": 0, "too_close_to_tell": 1}, "mean_difference": 2.85, "mean_absolute_difference_as_percent_of_the_mean_size": 4.0, "mean_absolute_difference_in_changes_between_members_as_percent_of_their_mean_size": null}, "ωB97M-V in C-PCM against ωB97M-V": {"on_each_member's_sign": {"agree": 2, "disagree": 0}, "on_each_pair's_order": {"agree": 0, "disagree": 0, "too_close_to_tell": 1}, "mean_difference": -4.5, "mean_absolute_difference_as_percent_of_the_mean_size": 6.3, "mean_absolute_difference_in_changes_between_members_as_percent_of_their_mean_size": null}}}]}